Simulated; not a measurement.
{"series": "Reactions with AlH(CH3)2 in the gas: exchange of ligands, by its Al–H, at a precursor's acac", "what_changes": "the precursor, which may be a fragment of one or the product of its earlier exchanges, and may never have been made", "about": "These values are gathered from the members' own records, and the series may have further members that aren't given here. A pair of members is compared in the methods that have both. The methods disagree on it if two put it in opposite orders, each by more than any stated margin, and it's otherwise too close to tell if one is within that margin. Signs are counted likewise. A percentage is null where the mean size is within the margin. Agreement between methods doesn't show that they're right.", "quantities": [{"quantity": "the reaction's enthalpy at 298 K, in kJ/mol", "methods_and_checks": ["Single points in def2-TZVPD in PySCF, on ωB97X-D3(BJ) structures (or in a few cases ωB97X-V's) that the learned potential OrbMol-v2 proposed, with harmonic thermal terms. Each is one reaction of free molecules in the gas, which was listed by rule, and the pair may react faster in another way. Against measurements on small molecules, ωB97M-V missed three of our five marks. Its reaction enthalpies are off by 7 kJ/mol on average (8%) in 27 cases with no transition metal, which passed, and by 20 (24%) in 14 with one, which missed. Its 16 rates of abstraction are off threefold on average, which passed. Its 12 other rates are off twentyfold, and their changes between like cases by 106%, which missed. The worst are its only two of transition metals: Ti(NMe2)4 with NH3 is ten million times too slow, for no known reason, and Fe(CO)4 with H2, which changes spin, 20,000 times too fast. Its 20 activation energies are off by 7 kJ/mol (42%), which missed. In that order CCSD(T), which lacks that Ti case, is off by 6%, 16%, elevenfold, eightfold and 21%. Four more cases have no calculated rate. Nearly all the rates are of silanes and germanes, and none is of Mo, W, Ru, Rh or Ir, nor of an exchange between centres, a silylation, an addition to an oxo or a transfer of O."], "members": [{"member": "Co(acac)2 + AlH(CH3)2 → CoH(acac) + Al(acac)(CH3)2 (acac is acetylacetonate, C5H7O2) (Co(acac)2 as a quartet) (CoH(acac) as a quartet)", "note": "Its own record has doubts.", "ωB97M-V": -70.1, "PW6B95-D3(BJ)": -69.1, "PBE0-D3(BJ)": -68.2, "r²SCAN-D4": -72.7}, {"member": "Cu(acac)2 + AlH(CH3)2 → CuH(acac) + Al(acac)(CH3)2 (acac is acetylacetonate, C5H7O2)", "note": "Its own record has doubts.", "ωB97M-V": -112.4, "PW6B95-D3(BJ)": -109.0, "PBE0-D3(BJ)": -108.3, "r²SCAN-D4": -109.5}, {"member": "Ir(acac)(CO)2 + AlH(CH3)2 → IrH(CO)2 + Al(acac)(CH3)2 (acac is acetylacetonate, C5H7O2)", "note": "Its own record has doubts.", "ωB97M-V": -74.0, "PW6B95-D3(BJ)": -78.1, "PBE0-D3(BJ)": -72.3, "r²SCAN-D4": -71.1}, {"member": "Ir(acac)(cod) + AlH(CH3)2 → IrH(cod) + Al(acac)(CH3)2 (acac is acetylacetonate, C5H7O2) (cod is 1,5-cyclooctadiene, C8H12)", "note": "Its own record has doubts.", "ωB97M-V": -62.6, "PW6B95-D3(BJ)": -69.0, "PBE0-D3(BJ)": -65.7, "r²SCAN-D4": -66.1}, {"member": "MoO2(acac)2 + AlH(CH3)2 → MoH(O)2(acac) + Al(acac)(CH3)2 (acac is acetylacetonate, C5H7O2)", "note": "Its own record has doubts.", "ωB97M-V": -146.9, "PW6B95-D3(BJ)": -144.3, "PBE0-D3(BJ)": -145.3, "r²SCAN-D4": -135.0}, {"member": "Ni(acac)2 + AlH(CH3)2 → NiH(acac) + Al(acac)(CH3)2 (acac is acetylacetonate, C5H7O2) (Ni(acac)2 as a triplet) (NiH(acac) as a triplet)", "note": "Its own record has doubts.", "ωB97M-V": -89.5, "PW6B95-D3(BJ)": -88.6, "PBE0-D3(BJ)": -86.9, "r²SCAN-D4": -90.0}, {"member": "Pt(acac)2 + AlH(CH3)2 → PtH(acac) + Al(acac)(CH3)2 (acac is acetylacetonate, C5H7O2)", "note": "Its own record has doubts.", "ωB97M-V": -102.6, "PW6B95-D3(BJ)": -98.5, "PBE0-D3(BJ)": -93.5, "r²SCAN-D4": -83.2}, {"member": "Rh(acac)(cod) + AlH(CH3)2 → RhH(cod) + Al(acac)(CH3)2 (acac is acetylacetonate, C5H7O2) (cod is 1,5-cyclooctadiene, C8H12)", "note": "Its own record has doubts.", "ωB97M-V": -78.7, "PW6B95-D3(BJ)": -82.7, "PBE0-D3(BJ)": -80.7, "r²SCAN-D4": -76.0}, {"member": "Ru(acac)2(CO)2 + AlH(CH3)2 → RuH(acac)(CO)2 + Al(acac)(CH3)2 (acac is acetylacetonate, C5H7O2)", "ωB97M-V": -191.7, "PW6B95-D3(BJ)": -202.9, "PBE0-D3(BJ)": -205.1, "r²SCAN-D4": -196.0}], "agreement": {"margin": 4.0, "all methods": {"on_each_member's_sign": {"agree": 9, "disagree": 0}, "on_each_pair's_order": {"agree": 32, "disagree": 1, "too_close_to_tell": 3}}, "PW6B95-D3(BJ) against ωB97M-V": {"on_each_member's_sign": {"agree": 9, "disagree": 0}, "on_each_pair's_order": {"agree": 34, "disagree": 0, "too_close_to_tell": 2}, "mean_difference": -1.52, "mean_absolute_difference_as_percent_of_the_mean_size": 4.1, "mean_absolute_difference_in_changes_between_members_as_percent_of_their_mean_size": 12.9}, "PBE0-D3(BJ) against ωB97M-V": {"on_each_member's_sign": {"agree": 9, "disagree": 0}, "on_each_pair's_order": {"agree": 34, "disagree": 0, "too_close_to_tell": 2}, "mean_difference": 0.278, "mean_absolute_difference_as_percent_of_the_mean_size": 4.3, "mean_absolute_difference_in_changes_between_members_as_percent_of_their_mean_size": 14.3}, "r²SCAN-D4 against ωB97M-V": {"on_each_member's_sign": {"agree": 9, "disagree": 0}, "on_each_pair's_order": {"agree": 33, "disagree": 1, "too_close_to_tell": 2}, "mean_difference": 3.21, "mean_absolute_difference_as_percent_of_the_mean_size": 5.5, "mean_absolute_difference_in_changes_between_members_as_percent_of_their_mean_size": 18.3}}}, {"quantity": "the enthalpy of the fastest path's highest saddle over the free reactants at 298 K, in kJ/mol", "methods_and_checks": ["Single points in def2-TZVPD in PySCF, on ωB97X-D3(BJ) structures (or in a few cases ωB97X-V's) that the learned potential OrbMol-v2 proposed, with harmonic thermal terms. Each is one reaction of free molecules in the gas, which was listed by rule, and the pair may react faster in another way. Against measurements on small molecules, ωB97M-V missed three of our five marks. Its reaction enthalpies are off by 7 kJ/mol on average (8%) in 27 cases with no transition metal, which passed, and by 20 (24%) in 14 with one, which missed. Its 16 rates of abstraction are off threefold on average, which passed. Its 12 other rates are off twentyfold, and their changes between like cases by 106%, which missed. The worst are its only two of transition metals: Ti(NMe2)4 with NH3 is ten million times too slow, for no known reason, and Fe(CO)4 with H2, which changes spin, 20,000 times too fast. Its 20 activation energies are off by 7 kJ/mol (42%), which missed. In that order CCSD(T), which lacks that Ti case, is off by 6%, 16%, elevenfold, eightfold and 21%. Four more cases have no calculated rate. Nearly all the rates are of silanes and germanes, and none is of Mo, W, Ru, Rh or Ir, nor of an exchange between centres, a silylation, an addition to an oxo or a transfer of O."], "members": [{"member": "Co(acac)2 + AlH(CH3)2 → CoH(acac) + Al(acac)(CH3)2 (acac is acetylacetonate, C5H7O2) (Co(acac)2 as a quartet) (CoH(acac) as a quartet)", "note": "Its own record has doubts.", "ωB97M-V": -85.7, "PW6B95-D3(BJ)": -86.8, "PBE0-D3(BJ)": -80.7, "r²SCAN-D4": -84.3}, {"member": "Cu(acac)2 + AlH(CH3)2 → CuH(acac) + Al(acac)(CH3)2 (acac is acetylacetonate, C5H7O2)", "note": "Its own record has doubts.", "ωB97M-V": -104.8, "PW6B95-D3(BJ)": -104.9, "PBE0-D3(BJ)": -103.8, "r²SCAN-D4": -107.1}, {"member": "Ir(acac)(CO)2 + AlH(CH3)2 → IrH(CO)2 + Al(acac)(CH3)2 (acac is acetylacetonate, C5H7O2)", "note": "Its own record has doubts.", "ωB97M-V": -133.1, "PW6B95-D3(BJ)": -132.8, "PBE0-D3(BJ)": -129.8, "r²SCAN-D4": -130.8}, {"member": "Pt(acac)2 + AlH(CH3)2 → PtH(acac) + Al(acac)(CH3)2 (acac is acetylacetonate, C5H7O2)", "note": "Its own record has doubts.", "ωB97M-V": -22.9, "PW6B95-D3(BJ)": -20.4, "PBE0-D3(BJ)": -19.6, "r²SCAN-D4": -22.4}], "agreement": {"margin": 4.0, "all methods": {"on_each_member's_sign": {"agree": 4, "disagree": 0}, "on_each_pair's_order": {"agree": 6, "disagree": 0}}, "PW6B95-D3(BJ) against ωB97M-V": {"on_each_member's_sign": {"agree": 4, "disagree": 0}, "on_each_pair's_order": {"agree": 6, "disagree": 0}, "mean_difference": 0.4, "mean_absolute_difference_as_percent_of_the_mean_size": 1.2, "mean_absolute_difference_in_changes_between_members_as_percent_of_their_mean_size": 3.2}, "PBE0-D3(BJ) against ωB97M-V": {"on_each_member's_sign": {"agree": 4, "disagree": 0}, "on_each_pair's_order": {"agree": 6, "disagree": 0}, "mean_difference": 3.15, "mean_absolute_difference_as_percent_of_the_mean_size": 3.6, "mean_absolute_difference_in_changes_between_members_as_percent_of_their_mean_size": 3.4}, "r²SCAN-D4 against ωB97M-V": {"on_each_member's_sign": {"agree": 4, "disagree": 0}, "on_each_pair's_order": {"agree": 6, "disagree": 0}, "mean_difference": 0.475, "mean_absolute_difference_as_percent_of_the_mean_size": 1.9, "mean_absolute_difference_in_changes_between_members_as_percent_of_their_mean_size": 4.2}}}]}